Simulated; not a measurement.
{"film": "amorphous In–Ga–Zn oxide (In:Ga:Zn = 1:1:2)", "defect": "one F in place of an O", "series": "F atoms in place of O in amorphous In–Ga–Zn oxide (In:Ga:Zn = 1:1:2), from site to site", "method": "Plane-wave PAW DFT in our DFT code, at the one k-point (¼, ¼, ¼) and at the film's own fixed lattice. r²SCAN found the structures, with the middle of a smooth cutoff at 330 eV in the searches and then at 540 eV. HSE06, DD-PBE0 and HISS are single points at those structures, at 510 eV. DD-PBE0 has 1/ε∞ = 0.28 of exact exchange, by the film's calculated ε∞, and HISS is a double range-separated hybrid. An even number of electrons was relaxed without spin, and then tested for a lower magnetic state in r²SCAN, but not in the hybrids. \"HSE06, relaxed\" is no single point, but has each structure converged again in HSE06. At each charge DFT relaxed starting structures about the site. Where a first round of those gave a form of the wanted sort, with an even number of electrons, a learned potential proposed more. The lowest form of that sort was taken, which needn't be the lowest in the cell. Where hops were searched, it then settled, step by step, into any lower minimum that it reaches with its charge kept, either over less than 0.2 eV or, if that minimum is no hop away, by a way no higher than its lowest hop. The film wasn't annealed about it. At +1 it's the ion F⁻ at the chosen O's site, or within 2.5 Å of it. At −1, r²SCAN searched for a form that traps two further electrons on metals, of which one lies within 4.2 Å of that site or of the ion. Where there is none, or the level (+1/−1) lies over the conduction edge, it's a shallow donor as far as this search shows, and any such trap is at most metastable. Its starts had the ion at or beside its site, so that form and level are for an ion that has had no time to diffuse away. Parting into a neutral vacancy and a distant ion is often lower, and is estimated apart, where both were calculated. That adds the vacancy's formation energy to that of the added ion that is its cell's lowest in r²SCAN, with no interaction or barrier. Charge 0 wasn't searched, since all three traps of one electron that we tested gave it to the band in a larger cell. A hop moves the defect by over 1.5 Å, or changes which anions are bonded to each other. It keeps its charge all the way, and in r²SCAN has a barrier back of at least 0.15 eV. Ways on which the charge leaves for a band weren't aimed at, and don't count. A move of under 2.5 Å counts only if the ion both loses a metal and gains one. Changing places with an O was hardly searched. A hop may only cross the void that it's in, and leaving that can take several times as much, so the lowest doesn't show how mobile it is. Its hops were aimed at places between the film's atoms. Most leave its own site vacant, though an O may move in. Those by way of a second vacancy, which may be far lower, weren't searched. A hop's barrier is r²SCAN's highest saddle over the start, with no zero-point energy or correction for images. Where it has several, those within 0.1 eV of that one were tested too, and some lower ones, as where its prefactor is large. Its rate adds the waiting time over any of them that lengthens the wait by a quarter or more in some method. An untested one may still be the slowest. A rate is along that one way, and counts no time in any minimum but the start. A hop's end may fall further. A single hop may be undone, so these aren't the activation energies of diffusion. Climbing-image nudged elastic bands (NEBs) ran towards the likeliest neighbouring minima. A saddle was sought at each hump, and any that converged was relaxed down both sides, until saddles, or NEBs with no hump, joined the two ends, or a few rounds had run. The lowest hops found are given, with each sort of end in turn. Rates are from harmonic transition-state theory with quantum modes and no thermal expansion, times Skodje and Truhlar's tunnelling factor for a parabolic barrier. A prefactor is one saddle's rate divided by exp(−barrier/kT), so it includes the zero-point energy, which the barrier leaves out. Every method's rate has r²SCAN's prefactor, in which any other mode within 15 cm⁻¹ of zero counts as 15. The modes are the whole cell's, at the lower cutoff. Structures and charges are r²SCAN's. A way that was still unjoined after a few rounds of NEBs was dropped, unless those put it under every joined hop, in which case more were run. In, Ga and Zn count as bonded to O, F or N within 2.65, 2.35 and 2.5 Å, and to Cl within 0.35 more. Two anions are bonded within 2.1 Å, or 2.3 with Cl. A metal's count of O leaves out an added O₂. Its bond to O is broken or made if it passes that length by 0.15 Å on both sides.", "film's_making": "The film is modelled by 8 cubic, periodic and stoichiometric cells of 162 atoms, with no surface and no hydrogen of their own. A learned potential cooled each from a melt, at 30 K/ps from 1,900 to 700 K, at no pressure. Most compositions were cooled more slowly, but those like this one then tend to crystallise. r²SCAN relaxed the cells to zero pressure, though a cube keeps a shear stress of about 1 GPa, and aged them: it put a vacancy (neutral, and +2) or a proton at each O, or a hydride beside each metal atom, relaxed, undid that and relaxed again, and kept any form that was over 0.04 eV lower with no O–O or metal–metal bond. A wider search can still find lower ones. A sputtered or ALD film isn't made so, and its structure may differ.", "known_errors": "At 14 sites of seven such defects in two compositions, r²SCAN's search was repeated with about twice the starts and paths. Two, of F and Cl in an O's place, found lower starts and hadn't ended. Of the others' 14 lowest barriers, eight stayed within 0.05 eV, and six fell, by 3 to 23%, so a lower hop is often missed. Converged again in cells four times as large, in r²SCAN at the lower cutoff, 13 barriers moved by 0.06 eV (root mean square; 4% of their mean), and one of them by about 20%. Another, which moves 26 atoms, didn't converge there. At the same structures, 94 r²SCAN barriers, none of them O₂'s, differed in VASP by 0.05 eV (root mean square; 4% of their mean), and the oxide ion's by 9%. Against the RPA at the same structures, 131 barriers of F, Cl, N₂ and the oxide ion differed by 8% in r²SCAN, 4% in HSE06, 5% in DD-PBE0 and 14% in HISS (root mean squares, over their mean of 1.3 eV). These defects' prefactors weren't tested, and nor was the harmonic approximation.", "lab_check": "We know of no measured barrier or rate that is surely this defect's, so these values are unchecked.", "cell": {"atoms": "In18 Ga18 Zn36 O90", "side_Å": 12.79, "film's_density_g/cm³": 5.67}, "site": "cell 2, site 126 (In3Zn), an O that was chosen at random, apart from its cell's others", "charges": [{"charge": "+1", "start": {"it_is": "a fluoride ion", "its_anions": [{"atom": "F", "its_metals_(and_how_many_O_each_has)": "Zn at 2.10 Å (3 O), In at 2.19 Å (4 O), In at 2.25 Å (5 O)", "Bader_charge_e": -0.79}]}, "search": "18 relaxations at neighbouring places, 14 NEBs and 14 saddles, some of which may be the same", "hops": [{"hop": "F moves to another place", "its_move_Å": 3.23, "its_metals": {"kept": "Zn", "lost": "In2", "gained": "InZn"}, "from_its_site_at_the_start_and_the_end_Å": [0.2, 3.4], "an_O_ends_within_1_Å_of_where_it_was": false, "saddles_on_the_way": 2, "film's_change": {"furthest_move": "F by 3.23 Å", "move_over_0.5_Å": "1 F, 3 O and 1 In", "bonds_broken": "1 In–O and 2 Zn–O", "bonds_made": "2 In–O and 2 Zn–O"}, "saddle": {"its_unstable_mode_moves_most": "F", "its_anions": [{"atom": "F", "its_metals_(and_how_many_O_each_has)": "Zn at 2.05 Å (3 O), In at 2.31 Å (5 O)", "Bader_charge_e": -0.8}], "atoms_within_3.5_Å_of_the_moving_F_xyz": "F 0.00 0.00 0.00; Zn -0.35 -1.82 0.86; In 1.51 0.40 -1.70; O 0.89 -2.31 -0.43; O -0.60 1.63 -1.95; O 2.61 1.07 -0.08; O 0.11 2.77 0.79; Zn 2.65 -0.49 1.05; O -2.02 -1.52 1.55; In -0.60 -2.28 -2.05; O 0.59 -0.88 -3.03; Ga -0.80 3.06 -0.75; In -2.54 0.80 -2.10", "imaginary_wavenumber_cm⁻¹": 87}, "end": {"it_is": "a fluoride ion", "its_anions": [{"atom": "F", "its_metals_(and_how_many_O_each_has)": "Zn at 1.97 Å (3 O), In at 2.18 Å (5 O), Zn at 2.18 Å (3 O)", "Bader_charge_e": -0.79}]}, "end_over_the_start_eV": {"r²SCAN": 0.32, "HSE06": 0.29, "DD-PBE0": 0.29, "HISS": 0.3}, "barrier_eV": {"r²SCAN": 1.46, "HSE06": 1.47, "DD-PBE0": 1.48, "HISS": 1.52, "HSE06, relaxed": 1.48}, "barrier's_range_across_methods": {"eV": 0.07, "percent_of_their_mean": 4}, "zero-point_change_eV": 0.01, "rates": {"100 °C": {"prefactor_THz": 12.0, "log10_of_the_rate_per_second": {"r²SCAN": -6.6, "HSE06": -6.8, "DD-PBE0": -6.9, "HISS": -7.5, "HSE06, relaxed": -6.9}, "range_in_decades": 0.9}, "250 °C": {"prefactor_THz": 14.0, "log10_of_the_rate_per_second": {"r²SCAN": -0.9, "HSE06": -1.0, "DD-PBE0": -1.1, "HISS": -1.5, "HSE06, relaxed": -1.1}, "range_in_decades": 0.6}, "400 °C": {"prefactor_THz": 15.0, "log10_of_the_rate_per_second": {"r²SCAN": 2.3, "HSE06": 2.2, "DD-PBE0": 2.1, "HISS": 1.8, "HSE06, relaxed": 2.1}, "range_in_decades": 0.5}}, "notes": ["At the end, relaxing in HSE06 led to another structure, with a move of 1.1 Å, so that has no value."]}], "barriers_of_the_other_hops_that_were_found,_in_r²SCAN_at_the_lower_cutoff_eV": [2.29, 2.32, 2.64]}], "note_on_the_runs": "A run of rough relaxations has up to four, with the time of all and the steps of the longest.", "run_times": ["rough r²SCAN relaxations of a search, in our DFT code, 5 runs (162 atoms): 363 to 1,233 s each on 4 vCPUs (AMD EPYC, Intel Xeon).", "rough r²SCAN bands, with their saddles and descents, in our DFT code, 14 runs (162 atoms): 310 to 5,068 s each on 4 vCPUs (AMD EPYC, Intel Xeon).", "r²SCAN saddle search and single point, in our DFT code (162 atoms): 298 s on 8 vCPUs (AMD EPYC 9755).", "single points in HSE06, DD-PBE0, HISS, with the search for lower states, in our DFT code, 2 runs (162 atoms): 39 to 60 s each on one H100.", "HSE06 saddle search and single point, in our DFT code (162 atoms): 27 s on one H100.", "r²SCAN relaxation and single point, in our DFT code (162 atoms): 379 s on 8 vCPUs (AMD EPYC 9755).", "HSE06 relaxation and single point, in our DFT code (162 atoms): 24 s on one H100.", "the whole cell's rough r²SCAN force constants, by finite differences, in our DFT code, 2 runs (162 atoms): 186 to 228 s each on one H100."]}